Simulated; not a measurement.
{"material": "Cmcm SnSe(010) on I-4 BAsO₄(100)", "family": "junctions of semiconductors and insulators", "design": {"substrate": "BAsO4", "film": "SnSe Cmcm", "fit": 1}, "method": "One abrupt interface between two stoichiometric slabs in vacuum, at 0 K, with the film strained to the substrate. Indices are on the axes of each space group's standard setting. Each crystal was relaxed beforehand in r²SCAN+rVV10 in VASP. The learned potential PET-MAD ranked its faces and endings, and with D3 chose the arrangement, and but for magnetic metals and some other magnets set the film's thinning and inner displacements and each slab's far face, which DFT holds as they are. r²SCAN+rVV10 in our DFT code (PAW, 480 eV, dipole correction) relaxed up to 6 Å on each side of the interface, and the same atoms of each slab alone, for up to three pairs of endings. The values are those of the pair with the highest work of separation less the cost of its two cuts, which is the potential's less what the bare slabs gain in DFT. Band edges are those of the unstrained bulk crystals in HSE06, plus any spin–orbit shift from r²SCAN in VASP, lined up by the atoms' potentials in each slab's middle, and followed to the interface along any field there.", "check_against_measurements": {"summary": "The valence offsets were compared with published measurements on 103 pairs, whatever face was measured, and the conduction offsets on 40, many of them derived from measured gaps. They were 0.91 and 0.93 eV off (root mean square). Half of the valence offsets were within 0.38 eV, but 19 missed by over 1 eV, and the worst by 3.9 eV. Sorted afterwards, those with a face that is said to be made neutral by a partly filled plane, or with a warning of a field, did no better than predicting no change, and those with a gap of over 6 eV were about 1.2 eV off. The work and the dipole are unchecked. About a fifth of the library was added after this comparison: most of its magnets, ordered alloys and semimetals, every crystal of over 24 atoms, and those with Pr, Nd or a noble gas.", "properties": {"valence offset": {"bar": "missed, with a mean error in a change of 0.92 eV, against a bar of 0.35 and 1.76 for predicting no change", "least_change_taken_as_resolved": "0.95 eV"}, "conduction offset": {"bar": "missed, with a mean error in a change of 0.70 eV, against a bar of 0.35 and 1.42 for predicting no change", "least_change_taken_as_resolved": "0.95 eV"}}}, "known_limit": "Our DFT code often warns that a k-mesh, which is shifted off Γ, lacks the crystal's symmetry. For 107 bulk crystals with that warning, the HSE06 gaps were within 0.1 eV of VASP's. Its effect on the slabs is untested.", "warnings": ["Nothing tests how far the two crystals would react in time, or whether this interface could be grown. Other faces, endings or oxygen contents can give very different values."], "caution": "Some of these results are doubtful; see the notes after them.", "substrate": {"formula": "BAsO4", "space_group": "I-4", "lattice_lengths_A": [4.447, 4.447, 6.805], "face": "(100)", "cells_in_the_ending": 1, "outer_planes_before_relaxing": "O, O at 0.5 Å, BAs at 1.2 Å, O₂ at 2.1 Å (the cut goes through a plane of O₃, and leaves it partly filled, with O)", "on_the_relaxed_bare_face": "each element's outermost atom lies at a depth of 0.0 Å for O, 1.1 Å for As and 1.6 Å for B", "hse06_gap_eV": 6.74, "r2scan_rvv10_gap_without_spin_orbit_coupling_eV": 5.36, "spin_orbit_coupling_included": true, "bare_ionisation_energy_eV": 11.25, "bare_electron_affinity_eV": 4.5}, "film": {"formula": "SnSe", "space_group": "Cmcm", "lattice_lengths_A": [4.255, 11.738, 4.228], "face": "(010)", "cells_in_the_ending": 1, "outer_planes_before_relaxing": "SnSe, SnSe at 2.8 Å", "on_the_relaxed_bare_face": "each element's outermost atom lies at a depth of 0.0 Å for Sn and 0.3 Å for Se", "note": "The lattice lengths are the unstrained crystal's, and the bare levels the strained film's.", "hse06_gap_eV": 0.49, "r2scan_rvv10_gap_without_spin_orbit_coupling_eV": 0.32, "spin_orbit_coupling_included": true, "bare_ionisation_energy_eV": 4.46, "bare_electron_affinity_eV": 3.97}, "fit": "5 cells of SnSe(010) on 3 of BAsO₄(100), with [100] along [010], in 90.8 Å² and 242 atoms; the film is strained by +4.5% and −3.4% in the plane and −0.1% along its normal", "values": {"valence_offset_eV": 6.37, "conduction_offset_eV": 0.11, "work_of_separation_J_per_m2": 0.2, "shortest_distance_across_A": 2.67, "interface_dipole_eV": -0.42, "alignment": "between types I and II, as the two conduction edges are nearly level"}, "standard_errors": {"valence_offset_eV": 0.2, "conduction_offset_eV": 0.2, "interface_dipole_eV": 0.2}, "definitions": {"valence_offset_eV": "The film's valence edge less the substrate's.", "conduction_offset_eV": "The film's conduction edge less the substrate's.", "work_of_separation_J_per_m2": "The energy to part the interface into two relaxed slabs, with the film still strained.", "shortest_distance_across_A": "The shortest distance between an atom of the substrate and one of the film.", "interface_dipole_eV": "How far joining raises the film's levels against the substrate's, from where a common vacuum level puts them.", "standard_errors": "Rough allowances for tied endings, a field in a slab, charge in r²SCAN's bands or a semimetal's gap on the k-mesh. They aren't statistical, and leave out the method's own error."}, "search": ["the learned potential PET-MAD, with D3's dispersion, relaxed 32 placings, and has a work of separation of 0.48 J/m² for this one", "BAsO₄ ends, before relaxing and in one cell of its face, in O, O at 0.5 Å, BAs at 1.2 Å, O₂ at 2.1 Å (the cut goes through a plane of O₃, and leaves it partly filled, with O)", "SnSe ends, before relaxing and in one cell of its face, in SnSe, SnSe at 2.8 Å"], "other_endings": [], "bonding": "shortest distance across 2.67 Å (Sn–O, the film's atom first); contacts within 1.17 times their covalent radii and 0.7 Å of both atoms' shortest: none", "structure": {"cell_A": [[4.447, 0.0, 0.0], [0.0, 20.414, 0.0], [0.0, 0.0, 57.6]], "symbols": "O O B As O O O O B As O O O O B As O O O O B As O O O O B As O O O O B As O O O O B As O O O O B As O O O O B As O O O O B As O O O O B As O O O O B As O O O O B As O O O O B As O O O O B As O O O O B As O O O O B As O O O O B As O O O O B As O O O O B As O O O O B As O O O O B As O O O O B As O O O O B As O O O O B As O O O O B As O O O O B As O O Sn Se Se Sn Sn Se Se Sn Sn Se Se Sn Sn Se Se Sn Sn Se Se Sn Sn Se Se Sn Sn Se Se Sn Sn Se Se Sn Sn Se Se Sn Sn Se Se Sn Sn Se Se Sn Sn Se Se Sn Sn Se Se Sn Sn Se Se Sn Sn Se Se Sn Sn Se Se Sn Sn Se Se Sn Sn Se Se Sn Sn Se Se Sn Sn Se Se Sn", "substrate_atoms": 162, "positions_from_the_learned_potential_A": [[2.96, 4.06, 7.06], [0.92, 5.93, 7.75], [0.14, 20.14, 8.69], [2.28, 4.95, 8.2], [3.29, 6.2, 8.94], [0.7, 0.79, 9.4], [1.55, 4.26, 9.6], [3.2, 2.6, 9.88], [2.21, 3.44, 10.58], [4.42, 1.73, 10.63], [1.21, 2.64, 11.31], [2.95, 4.21, 11.61], [3.71, 0.8, 11.85], [0.99, 6.01, 12.11], [0.0, 0.0, 12.84], [2.22, 5.1, 12.84], [3.46, 6.01, 13.57], [0.73, 0.8, 13.83], [1.49, 4.2, 14.07], [3.22, 2.6, 14.33], [2.22, 3.4, 15.06], [0.0, 1.7, 15.06], [1.23, 2.6, 15.8], [2.96, 4.2, 16.05], [3.71, 0.8, 16.29], [0.99, 6.01, 16.55], [0.0, 0.0, 17.29], [2.22, 5.1, 17.29], [3.46, 6.01, 18.02], [0.73, 0.8, 18.28], [1.49, 4.2, 18.52], [3.22, 2.6, 18.78], [2.22, 3.4, 19.51], [0.0, 1.7, 19.51], [1.23, 2.6, 20.24], [2.96, 4.2, 20.5], [3.71, 0.8, 20.74], [0.99, 6.01, 21.0], [4.44, 20.41, 21.71], [2.23, 5.11, 21.71], [3.45, 6.01, 22.46], [0.74, 0.79, 22.73], [1.5, 4.22, 22.97], [3.21, 2.63, 23.25], [2.22, 3.44, 23.97], [0.03, 1.74, 23.9], [1.23, 2.62, 24.7], [2.92, 4.23, 24.98], [3.78, 0.8, 25.18], [1.16, 6.24, 25.56], [4.36, 20.18, 25.85], [2.18, 5.02, 26.3], [3.55, 5.96, 26.8], [1.51, 4.22, 27.53], [2.96, 10.86, 7.06], [0.92, 12.74, 7.75], [0.14, 6.54, 8.69], [2.28, 11.75, 8.2], [3.29, 13.0, 8.94], [0.7, 7.59, 9.4], [1.55, 11.06, 9.6], [3.2, 9.41, 9.88], [2.21, 10.25, 10.58], [4.42, 8.53, 10.63], [1.21, 9.44, 11.31], [2.95, 11.01, 11.61], [3.71, 7.6, 11.85], [0.99, 12.81, 12.11], [0.0, 6.8, 12.84], [2.22, 11.91, 12.84], [3.46, 12.81, 13.57], [0.73, 7.6, 13.83], [1.49, 11.01, 14.07], [3.22, 9.41, 14.33], [2.22, 10.21, 15.06], [0.0, 8.51, 15.06], [1.23, 9.41, 15.8], [2.96, 11.01, 16.05], [3.71, 7.6, 16.29], [0.99, 12.81, 16.55], [0.0, 6.8, 17.29], [2.22, 11.91, 17.29], [3.46, 12.81, 18.02], [0.73, 7.6, 18.28], [1.49, 11.01, 18.52], [3.22, 9.41, 18.78], [2.22, 10.21, 19.51], [0.0, 8.51, 19.51], [1.23, 9.41, 20.24], [2.96, 11.01, 20.5], [3.71, 7.6, 20.74], [0.99, 12.81, 21.0], [4.44, 6.8, 21.71], [2.22, 11.91, 21.71], [3.45, 12.81, 22.46], [0.74, 7.6, 22.72], [1.49, 11.03, 22.97], [3.22, 9.45, 23.23], [2.21, 10.25, 23.96], [0.02, 8.55, 23.89], [1.23, 9.43, 24.69], [2.91, 11.04, 24.97], [3.75, 7.63, 25.16], [1.12, 13.01, 25.58], [4.32, 6.59, 25.84], [2.15, 11.79, 26.3], [3.5, 12.77, 26.81], [1.47, 10.95, 27.5], [2.96, 17.67, 7.06], [0.92, 19.54, 7.75], [0.14, 13.34, 8.69], [2.28, 18.55, 8.2], [3.29, 19.81, 8.94], [0.7, 14.39, 9.4], [1.55, 17.87, 9.6], [3.2, 16.21, 9.88], [2.21, 17.05, 10.58], [4.42, 15.34, 10.63], [1.21, 16.25, 11.31], [2.95, 17.82, 11.61], [3.71, 14.41, 11.85], [0.99, 19.62, 12.11], [0.0, 13.61, 12.84], [2.22, 18.71, 12.84], [3.46, 19.62, 13.57], [0.73, 14.41, 13.83], [1.49, 17.81, 14.07], [3.22, 16.21, 14.33], [2.22, 17.01, 15.06], [0.0, 15.31, 15.06], [1.23, 16.21, 15.8], [2.96, 17.81, 16.05], [3.71, 14.41, 16.29], [0.99, 19.62, 16.55], [0.0, 13.61, 17.29], [2.22, 18.71, 17.29], [3.46, 19.62, 18.02], [0.73, 14.41, 18.28], [1.49, 17.81, 18.52], [3.22, 16.21, 18.78], [2.22, 17.01, 19.51], [0.0, 15.31, 19.51], [1.23, 16.21, 20.24], [2.96, 17.81, 20.5], [3.71, 14.41, 20.74], [0.99, 19.62, 21.0], [4.44, 13.6, 21.71], [2.23, 18.72, 21.71], [3.45, 19.62, 22.46], [0.74, 14.4, 22.73], [1.5, 17.83, 22.97], [3.21, 16.23, 23.23], [2.22, 17.04, 23.95], [0.02, 15.34, 23.9], [1.22, 16.23, 24.69], [2.94, 17.82, 24.96], [3.73, 14.44, 25.18], [1.21, 19.84, 25.59], [4.29, 13.38, 25.86], [2.23, 18.6, 26.29], [3.6, 19.52, 26.8], [1.56, 17.75, 27.49], [0.11, 15.73, 50.54], [2.68, 17.77, 50.25], [0.44, 15.74, 47.84], [2.3, 17.78, 47.55], [2.81, 15.77, 44.62], [0.6, 17.82, 44.39], [2.82, 15.77, 41.92], [0.59, 17.81, 41.69], [0.59, 15.77, 38.76], [2.82, 17.82, 38.53], [0.6, 15.77, 36.06], [2.81, 17.81, 35.83], [3.39, 15.8, 32.84], [0.82, 17.82, 32.75], [3.03, 15.79, 30.13], [1.11, 17.82, 29.88], [0.11, 19.82, 50.54], [2.68, 1.44, 50.25], [0.44, 19.82, 47.84], [2.3, 1.44, 47.55], [2.81, 19.85, 44.62], [0.6, 1.48, 44.39], [2.82, 19.86, 41.92], [0.59, 1.48, 41.69], [0.59, 19.85, 38.76], [2.82, 1.48, 38.53], [0.6, 19.86, 36.06], [2.81, 1.48, 35.83], [3.39, 19.84, 32.86], [0.8, 1.48, 32.59], [3.03, 19.85, 30.16], [1.18, 1.52, 29.88], [0.11, 3.49, 50.54], [2.68, 5.53, 50.25], [0.44, 3.49, 47.84], [2.3, 5.53, 47.55], [2.81, 3.52, 44.62], [0.6, 5.57, 44.39], [2.82, 3.53, 41.92], [0.59, 5.56, 41.69], [0.59, 3.52, 38.76], [2.82, 5.57, 38.53], [0.6, 3.53, 36.06], [2.81, 5.56, 35.83], [3.4, 3.54, 32.91], [0.82, 5.57, 32.69], [3.04, 3.55, 30.23], [1.11, 5.53, 29.9], [0.11, 7.57, 50.54], [2.68, 9.61, 50.25], [0.44, 7.57, 47.84], [2.3, 9.61, 47.55], [2.81, 7.6, 44.62], [0.6, 9.65, 44.39], [2.82, 7.61, 41.92], [0.59, 9.65, 41.69], [0.59, 7.6, 38.76], [2.82, 9.65, 38.53], [0.6, 7.61, 36.06], [2.81, 9.65, 35.83], [3.4, 7.62, 32.8], [0.82, 9.65, 32.65], [3.04, 7.6, 30.09], [1.15, 9.68, 29.85], [0.11, 11.65, 50.54], [2.68, 13.69, 50.25], [0.44, 11.65, 47.84], [2.3, 13.69, 47.55], [2.81, 11.69, 44.62], [0.6, 13.73, 44.39], [2.82, 11.69, 41.92], [0.59, 13.73, 41.69], [0.59, 11.69, 38.76], [2.82, 13.73, 38.53], [0.6, 11.69, 36.06], [2.81, 13.73, 35.83], [3.42, 11.67, 32.91], [0.81, 13.74, 32.6], [3.06, 11.67, 30.24], [1.19, 13.7, 29.9]], "relaxed_positions_A": [[2.96, 4.06, 7.06], [0.92, 5.93, 7.75], [0.14, 20.14, 8.69], [2.28, 4.95, 8.2], [3.29, 6.2, 8.94], [0.7, 0.79, 9.4], [1.55, 4.26, 9.6], [3.2, 2.6, 9.88], [2.21, 3.44, 10.58], [4.42, 1.73, 10.63], [1.21, 2.64, 11.31], [2.95, 4.21, 11.61], [3.71, 0.8, 11.85], [0.99, 6.01, 12.11], [0.0, 0.0, 12.84], [2.22, 5.1, 12.84], [3.46, 6.01, 13.57], [0.73, 0.8, 13.83], [1.49, 4.2, 14.07], [3.22, 2.6, 14.33], [2.22, 3.4, 15.06], [0.0, 1.7, 15.06], [1.23, 2.6, 15.8], [2.96, 4.2, 16.05], [3.71, 0.8, 16.29], [0.99, 6.01, 16.55], [0.0, 0.0, 17.29], [2.22, 5.1, 17.29], [3.46, 6.01, 18.02], [0.73, 0.8, 18.28], [1.49, 4.2, 18.52], [3.22, 2.6, 18.78], [2.22, 3.4, 19.51], [0.0, 1.7, 19.51], [1.23, 2.6, 20.24], [2.96, 4.2, 20.5], [3.71, 0.8, 20.74], [0.99, 6.01, 21.0], [4.44, 20.41, 21.72], [2.22, 5.1, 21.72], [3.45, 6.0, 22.45], [0.73, 0.79, 22.72], [1.49, 4.19, 22.94], [3.24, 2.62, 23.23], [2.24, 3.44, 23.96], [0.04, 1.73, 23.93], [1.26, 2.61, 24.68], [2.92, 4.28, 24.91], [3.78, 0.8, 25.17], [1.18, 6.24, 25.62], [4.39, 20.18, 25.87], [2.18, 4.95, 26.31], [3.56, 5.89, 26.8], [1.49, 4.0, 27.39], [2.96, 10.86, 7.06], [0.92, 12.74, 7.75], [0.14, 6.54, 8.69], [2.28, 11.75, 8.2], [3.29, 13.0, 8.94], [0.7, 7.59, 9.4], [1.55, 11.06, 9.6], [3.2, 9.41, 9.88], [2.21, 10.25, 10.58], [4.42, 8.53, 10.63], [1.21, 9.44, 11.31], [2.95, 11.01, 11.61], [3.71, 7.6, 11.85], [0.99, 12.81, 12.11], [0.0, 6.8, 12.84], [2.22, 11.91, 12.84], [3.46, 12.81, 13.57], [0.73, 7.6, 13.83], [1.49, 11.01, 14.07], [3.22, 9.41, 14.33], [2.22, 10.21, 15.06], [0.0, 8.51, 15.06], [1.23, 9.41, 15.8], [2.96, 11.01, 16.05], [3.71, 7.6, 16.29], [0.99, 12.81, 16.55], [0.0, 6.8, 17.29], [2.22, 11.91, 17.29], [3.46, 12.81, 18.02], [0.73, 7.6, 18.28], [1.49, 11.01, 18.52], [3.22, 9.41, 18.78], [2.22, 10.21, 19.51], [0.0, 8.51, 19.51], [1.23, 9.41, 20.24], [2.96, 11.01, 20.5], [3.71, 7.6, 20.74], [0.99, 12.81, 21.0], [4.44, 6.8, 21.73], [2.22, 11.9, 21.73], [3.45, 12.81, 22.45], [0.73, 7.59, 22.73], [1.49, 10.99, 22.94], [3.23, 9.42, 23.25], [2.22, 10.24, 23.98], [0.02, 8.53, 23.94], [1.24, 9.41, 24.69], [2.9, 11.08, 24.93], [3.75, 7.59, 25.18], [1.16, 13.07, 25.6], [4.33, 6.54, 25.88], [2.16, 11.79, 26.32], [3.54, 12.73, 26.8], [1.46, 10.86, 27.43], [2.96, 17.67, 7.06], [0.92, 19.54, 7.75], [0.14, 13.34, 8.69], [2.28, 18.55, 8.2], [3.29, 19.81, 8.94], [0.7, 14.39, 9.4], [1.55, 17.87, 9.6], [3.2, 16.21, 9.88], [2.21, 17.05, 10.58], [4.42, 15.34, 10.63], [1.21, 16.25, 11.31], [2.95, 17.82, 11.61], [3.71, 14.41, 11.85], [0.99, 19.62, 12.11], [0.0, 13.61, 12.84], [2.22, 18.71, 12.84], [3.46, 19.62, 13.57], [0.73, 14.41, 13.83], [1.49, 17.81, 14.07], [3.22, 16.21, 14.33], [2.22, 17.01, 15.06], [0.0, 15.31, 15.06], [1.23, 16.21, 15.8], [2.96, 17.81, 16.05], [3.71, 14.41, 16.29], [0.99, 19.62, 16.55], [0.0, 13.61, 17.29], [2.22, 18.71, 17.29], [3.46, 19.62, 18.02], [0.73, 14.41, 18.28], [1.49, 17.81, 18.52], [3.22, 16.21, 18.78], [2.22, 17.01, 19.51], [0.0, 15.31, 19.51], [1.23, 16.21, 20.24], [2.96, 17.81, 20.5], [3.71, 14.41, 20.74], [0.99, 19.62, 21.0], [4.44, 13.6, 21.73], [2.22, 18.71, 21.72], [3.45, 19.61, 22.46], [0.73, 14.4, 22.73], [1.49, 17.8, 22.94], [3.22, 16.22, 23.22], [2.23, 17.04, 23.96], [0.02, 15.34, 23.93], [1.24, 16.22, 24.68], [2.93, 17.87, 24.91], [3.74, 14.43, 25.18], [1.24, 19.89, 25.6], [4.32, 13.37, 25.88], [2.23, 18.6, 26.3], [3.63, 19.5, 26.78], [1.54, 17.71, 27.46], [0.2, 15.73, 50.59], [2.76, 17.77, 50.3], [0.52, 15.73, 47.89], [2.39, 17.77, 47.6], [2.89, 15.76, 44.67], [0.68, 17.81, 44.44], [2.9, 15.77, 41.97], [0.67, 17.81, 41.74], [0.67, 15.76, 38.81], [2.9, 17.81, 38.58], [0.68, 15.77, 36.11], [2.9, 17.81, 35.88], [3.36, 15.77, 32.94], [0.79, 17.82, 32.82], [3.0, 15.77, 30.23], [1.06, 17.8, 30.08], [0.2, 19.81, 50.59], [2.76, 1.44, 50.3], [0.52, 19.81, 47.89], [2.39, 1.44, 47.6], [2.89, 19.85, 44.67], [0.68, 1.48, 44.44], [2.9, 19.85, 41.97], [0.67, 1.48, 41.74], [0.67, 19.85, 38.81], [2.9, 1.48, 38.58], [0.68, 19.85, 36.11], [2.9, 1.48, 35.88], [3.35, 19.86, 32.94], [0.79, 1.48, 32.6], [2.98, 19.85, 30.23], [1.13, 1.51, 29.92], [0.2, 3.48, 50.59], [2.76, 5.52, 50.3], [0.52, 3.48, 47.89], [2.39, 5.52, 47.6], [2.89, 3.52, 44.67], [0.68, 5.56, 44.44], [2.9, 3.52, 41.97], [0.67, 5.56, 41.74], [0.67, 3.52, 38.81], [2.9, 5.56, 38.58], [0.68, 3.52, 36.11], [2.9, 5.56, 35.88], [3.36, 3.52, 32.97], [0.8, 5.57, 32.74], [3.01, 3.54, 30.28], [1.09, 5.57, 30.05], [0.2, 7.56, 50.59], [2.76, 9.6, 50.3], [0.52, 7.57, 47.89], [2.39, 9.6, 47.6], [2.89, 7.6, 44.67], [0.68, 9.64, 44.44], [2.9, 7.6, 41.97], [0.67, 9.64, 41.74], [0.67, 7.6, 38.81], [2.9, 9.64, 38.58], [0.68, 7.6, 36.11], [2.9, 9.64, 35.88], [3.37, 7.62, 32.94], [0.81, 9.66, 32.72], [3.01, 7.62, 30.23], [1.11, 9.67, 30.0], [0.2, 11.65, 50.59], [2.76, 13.69, 50.3], [0.52, 11.65, 47.89], [2.39, 13.69, 47.6], [2.89, 11.68, 44.67], [0.68, 13.73, 44.44], [2.9, 11.68, 41.97], [0.67, 13.72, 41.74], [0.67, 11.68, 38.81], [2.9, 13.73, 38.58], [0.68, 11.68, 36.11], [2.9, 13.72, 35.88], [3.37, 11.69, 32.98], [0.8, 13.73, 32.63], [3.01, 11.69, 30.29], [1.14, 13.72, 29.95]], "largest_force_eV_per_A": 0.044}, "notes_on_the_results": {"warnings": ["BAsO₄'s bare levels, and so the dipole, are those of its partly filled plane, and may be far from a real surface's. So may the line-up, where the crystals hardly bond.", "In r²SCAN's narrower gaps the two crystals' bands overlap, so charge that passes between them may make the offsets too small.", "In the joined cell, through much of the slab of SnSe, some distances between neighbours have changed by about 0.3 Å beyond any strain, so it may no longer have the structure that is named."]}, "run_times": ["structure search with the learned potential PET-MAD and D3 (242 atoms): 843 s on 16 vCPUs (AMD EPYC).", "r²SCAN+rVV10 potentials and edges of a bulk crystal in our DFT code, 2 runs (4 to 6 atoms): 5 to 6 s each on 16 vCPUs (AMD EPYC).", "HSE06 band edges of a bulk crystal in our DFT code, 2 runs (4 to 6 atoms): 9 to 12 s each on 16 vCPUs (AMD EPYC, Intel Xeon).", "r²SCAN+rVV10 relaxation of a slab in our DFT code, 3 runs (80 to 242 atoms): 244 to 1,548 s each on 16 vCPUs (AMD EPYC, Intel Xeon).", "r²SCAN+rVV10 single point of a slab in our DFT code (242 atoms): 862 s on 60 vCPUs (AMD EPYC).", "r²SCAN+rVV10 single point of a slab in our DFT code, 2 runs (80 to 162 atoms): 111 to 143 s each on 16 vCPUs (AMD EPYC)."]}